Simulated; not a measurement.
{"film": "amorphous In–Ga oxide (In:Ga = 2:1)", "defect": "one F in place of an O", "series": "F atoms in place of O in amorphous In–Ga oxide (In:Ga = 2:1), from site to site", "method": "Plane-wave PAW DFT in our DFT code, at the one k-point (¼, ¼, ¼) and at the film's own fixed lattice. r²SCAN found the structures, with the middle of a smooth cutoff at 330 eV in the searches and then at 540 eV. HSE06, DD-PBE0 and HISS are single points at those structures, at 510 eV. DD-PBE0 has 1/ε∞ = 0.259 of exact exchange, by the film's calculated ε∞, and HISS is a double range-separated hybrid. An even number of electrons was relaxed without spin, and then tested for a lower magnetic state in r²SCAN, but not in the hybrids. \"HSE06, relaxed\" is no single point, but has each structure converged again in HSE06. At each charge DFT relaxed starting structures about the site. Where a first round of those gave a form of the wanted sort, with an even number of electrons, a learned potential proposed more. The lowest form of that sort was taken, which needn't be the lowest in the cell. Where hops were searched, it then settled, step by step, into any lower minimum that it reaches with its charge kept, either over less than 0.2 eV or, if that minimum is no hop away, by a way no higher than its lowest hop. The film wasn't annealed about it. At +1 it's the ion F⁻ at the chosen O's site, or within 2.5 Å of it. At −1, r²SCAN searched for a form that traps two further electrons on metals, of which one lies within 4.2 Å of that site or of the ion. Where there is none, or the level (+1/−1) lies over the conduction edge, it's a shallow donor as far as this search shows, and any such trap is at most metastable. Its starts had the ion at or beside its site, so that form and level are for an ion that has had no time to diffuse away. Parting into a neutral vacancy and a distant ion is often lower, and is estimated apart, where both were calculated. That adds the vacancy's formation energy to that of the added ion that is its cell's lowest in r²SCAN, with no interaction or barrier. Charge 0 wasn't searched, since all three traps of one electron that we tested gave it to the band in a larger cell. A hop moves the defect by over 1.5 Å, or changes which anions are bonded to each other. It keeps its charge all the way, and in r²SCAN has a barrier back of at least 0.15 eV. Ways on which the charge leaves for a band weren't aimed at, and don't count. A move of under 2.5 Å counts only if the ion both loses a metal and gains one. Changing places with an O was hardly searched. A hop may only cross the void that it's in, and leaving that can take several times as much, so the lowest doesn't show how mobile it is. Its hops were aimed at places between the film's atoms. Most leave its own site vacant, though an O may move in. Those by way of a second vacancy, which may be far lower, weren't searched. A hop's barrier is r²SCAN's highest saddle over the start, with no zero-point energy or correction for images. Where it has several, those within 0.1 eV of that one were tested too, and some lower ones, as where its prefactor is large. Its rate adds the waiting time over any of them that lengthens the wait by a quarter or more in some method. An untested one may still be the slowest. A rate is along that one way, and counts no time in any minimum but the start. A hop's end may fall further. A single hop may be undone, so these aren't the activation energies of diffusion. Climbing-image nudged elastic bands (NEBs) ran towards the likeliest neighbouring minima. A saddle was sought at each hump, and any that converged was relaxed down both sides, until saddles, or NEBs with no hump, joined the two ends, or a few rounds had run. The lowest hops found are given, with each sort of end in turn. Rates are from harmonic transition-state theory with quantum modes and no thermal expansion, times Skodje and Truhlar's tunnelling factor for a parabolic barrier. A prefactor is one saddle's rate divided by exp(−barrier/kT), so it includes the zero-point energy, which the barrier leaves out. Every method's rate has r²SCAN's prefactor, in which any other mode within 15 cm⁻¹ of zero counts as 15. The modes are the whole cell's, at the lower cutoff. Structures and charges are r²SCAN's. A way that was still unjoined after a few rounds of NEBs was dropped, unless those put it under every joined hop, in which case more were run. In, Ga and Zn count as bonded to O, F or N within 2.65, 2.35 and 2.5 Å, and to Cl within 0.35 more. Two anions are bonded within 2.1 Å, or 2.3 with Cl. A metal's count of O leaves out an added O₂. Its bond to O is broken or made if it passes that length by 0.15 Å on both sides.", "film's_making": "The film is modelled by 8 cubic, periodic and stoichiometric cells of 180 atoms, with no surface and no hydrogen of their own. A learned potential cooled each from a melt, at 10 K/ps from 1,900 to 700 K, at no pressure. r²SCAN relaxed the cells to zero pressure, though a cube keeps a shear stress of about 1 GPa, and aged them: it put a vacancy (neutral, and +2) or a proton at each O, or a hydride beside each metal atom, relaxed, undid that and relaxed again, and kept any form that was over 0.04 eV lower with no O–O or metal–metal bond. A wider search can still find lower ones. A sputtered or ALD film isn't made so, and its structure may differ.", "known_errors": "At 14 sites of seven such defects in two compositions, r²SCAN's search was repeated with about twice the starts and paths. Two, of F and Cl in an O's place, found lower starts and hadn't ended. Of the others' 14 lowest barriers, eight stayed within 0.05 eV, and six fell, by 3 to 23%, so a lower hop is often missed. Converged again in cells four times as large, in r²SCAN at the lower cutoff, 13 barriers moved by 0.06 eV (root mean square; 4% of their mean), and one of them by about 20%. Another, which moves 26 atoms, didn't converge there. At the same structures, 94 r²SCAN barriers, none of them O₂'s, differed in VASP by 0.05 eV (root mean square; 4% of their mean), and the oxide ion's by 9%. Against the RPA at the same structures, 131 barriers of F, Cl, N₂ and the oxide ion differed by 8% in r²SCAN, 4% in HSE06, 5% in DD-PBE0 and 14% in HISS (root mean squares, over their mean of 1.3 eV). These defects' prefactors weren't tested, and nor was the harmonic approximation.", "lab_check": "We know of no measured barrier or rate that is surely this defect's, so these values are unchecked.", "cell": {"atoms": "In48 Ga24 O108", "side_Å": 13.25, "film's_density_g/cm³": 6.44}, "site": "cell 1, site 125 (InGa2), an O that was chosen at random, apart from its cell's others", "charges": [{"charge": "+1", "start": {"it_is": "a fluoride ion", "its_anions": [{"atom": "F", "its_metals_(and_how_many_O_each_has)": "Ga at 1.97 Å (4 O), In at 2.28 Å (5 O)", "Bader_charge_e": -0.8}]}, "search": "18 relaxations at neighbouring places, 12 NEBs and 15 saddles, some of which may be the same", "hops": [{"hop": "F moves to another place", "its_move_Å": 2.02, "its_metals": {"kept": "Ga", "lost": "In", "gained": "In"}, "from_its_site_at_the_start_and_the_end_Å": [0.1, 2.1], "an_O_ends_within_1_Å_of_where_it_was": false, "saddles_on_the_way": 1, "film's_change": {"furthest_move": "F by 2.02 Å", "move_over_0.5_Å": "1 F and 2 O", "bonds_broken": "3 In–O", "bonds_made": "2 In–O and 1 Ga–O"}, "saddle": {"its_unstable_mode_moves_most": "F", "its_anions": [{"atom": "F", "its_metals_(and_how_many_O_each_has)": "Ga at 1.89 Å (4 O), In at 2.61 Å (5 O)", "Bader_charge_e": -0.81}], "atoms_within_3.5_Å_of_the_moving_F_xyz": "F 0.00 0.00 0.00; Ga 0.24 0.32 -1.84; O 0.44 2.13 -1.18; In 0.53 2.39 0.90; Ga -0.18 -2.39 1.09; O -0.44 -1.08 2.36; O 1.33 -2.39 0.05; O -0.16 -1.50 -2.32; Ga -1.80 0.22 2.20; O -2.80 -0.23 0.71; O -0.76 1.71 2.42; In 3.00 -1.14 0.58; O -1.28 0.84 -2.96; O 1.92 0.06 -2.72; O 2.18 1.76 1.96; O 3.36 0.66 -0.41; In -3.00 0.94 -1.49", "imaginary_wavenumber_cm⁻¹": 61}, "end": {"it_is": "a fluoride ion", "its_anions": [{"atom": "F", "its_metals_(and_how_many_O_each_has)": "Ga at 1.97 Å (4 O), In at 2.21 Å (4 O)", "Bader_charge_e": -0.8}]}, "end_over_the_start_eV": {"r²SCAN": 0.13, "HSE06": 0.13, "DD-PBE0": 0.13, "HISS": 0.17, "HSE06, relaxed": 0.14}, "barrier_eV": {"r²SCAN": 0.35, "HSE06": 0.36, "DD-PBE0": 0.37, "HISS": 0.43, "HSE06, relaxed": 0.36}, "barrier's_range_across_methods": {"eV": 0.08, "percent_of_their_mean": 22}, "zero-point_change_eV": -0.01, "rates": {"100 °C": {"prefactor_THz": 5.0, "log10_of_the_rate_per_second": {"r²SCAN": 8.0, "HSE06": 7.8, "DD-PBE0": 7.7, "HISS": 6.9, "HSE06, relaxed": 7.9}, "range_in_decades": 1.1}, "250 °C": {"prefactor_THz": 4.9, "log10_of_the_rate_per_second": {"r²SCAN": 9.3, "HSE06": 9.2, "DD-PBE0": 9.1, "HISS": 8.5, "HSE06, relaxed": 9.2}, "range_in_decades": 0.8}, "400 °C": {"prefactor_THz": 4.8, "log10_of_the_rate_per_second": {"r²SCAN": 10.1, "HSE06": 10.0, "DD-PBE0": 9.9, "HISS": 9.4, "HSE06, relaxed": 10.0}, "range_in_decades": 0.6}}}], "barriers_of_the_other_hops_that_were_found,_in_r²SCAN_at_the_lower_cutoff_eV": [1.04, 1.52, 1.8, 1.91], "notes": ["r²SCAN's search also met a minimum 0.15 eV under the start, with the defect 4.0 Å away and 5 of the atoms moved by over 0.5 Å."]}], "note_on_the_runs": "A run of rough relaxations has up to four, with the time of all and the steps of the longest.", "run_times": ["rough r²SCAN relaxations of a search, in our DFT code, 5 runs (180 atoms): 1,873 to 3,032 s each on 4 vCPUs (Intel Xeon).", "rough r²SCAN bands, with their saddles and descents, in our DFT code, 12 runs (180 atoms): 239 to 15,110 s each on 4 vCPUs (AMD EPYC, Intel Xeon).", "r²SCAN saddle search and single point, in our DFT code (180 atoms): 313 s on 8 vCPUs (AMD EPYC 9755).", "single points in HSE06, DD-PBE0, HISS, with the search for lower states, in our DFT code, 2 runs (180 atoms): 40 to 41 s each on one H100.", "HSE06 saddle search and single point, in our DFT code (180 atoms): 34 s on one H100.", "r²SCAN relaxation and single point, in our DFT code (180 atoms): 298 s on 8 vCPUs (AMD EPYC 9755).", "HSE06 relaxation and single point, in our DFT code (180 atoms): 23 s on one H100.", "the whole cell's rough r²SCAN force constants, by finite differences, in our DFT code, 2 runs (180 atoms): 228 to 229 s each on one H100."]}